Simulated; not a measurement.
{"property": "local vibrational modes of a defect", "host": "silicon", "formula": "Si", "defect": "Au on a site of Si paired with an interstitial O", "symbol": "Au_Si–O_i", "charge": "+1", "space_group_of_the_host": "Fd-3m", "series": ["Local modes of an interstitial O paired with another defect, in silicon", "Local modes of Au_Si–O_i in silicon, by charge", "Local modes of Au_Si–O_i(+1) across hosts"], "method": "Every value is calculated by DFT, and not measured, in the plane-wave PAW program VASP 6.6.1, and is in the meta-GGA r²SCAN unless it's under another method's name. The cell has 216 sites, on the lattice of r²SCAN in our DFT code, with one mean-value k-point, a cutoff of 500 eV and the PAW files Au_sv_GW, O_GW_new and Si. Its charge has a uniform background, and its forces no correction for that. Each run began with a rough one in PBEsol, from neutral atoms, whose mismatch in charge can set off a BRMIX warning there. The form and spin that it starts from were the lowest at this charge in HSE06, in a search of many sites, shapes and spins in our DFT code, on an earlier build, in which this charge is stable for some Fermi levels. That leaves out states whose carrier spreads into the host's bands. Such a search misses a lower form in about 4% of cases. r²SCAN relaxed that start, and moved the light atom (O#1) by ±0.02 Å along three axes. The other force constants began as the perfect supercell's in r²SCAN, with guessed springs for new bonds. Those that a local mode needs were then calculated, by further moves along it, until at least 95% of it lay along calculated moves. That analysis is by our own code. To compare methods, r²SCAN, the screened hybrid HSE06 and the GGAs PBEsol and RPBE were each set to relax the defect in a cell of 64 sites with one k-point, and to move it there along the highest of those modes, up to three (only the highest of a degenerate set), allowing for a small change in their shape. All keep that one lattice. Each method's own would change its values. There is no dispersion term, spin–orbit coupling, temperature or zero-point expansion of the lattice.", "lab_check": "For modes of heavier atoms, r²SCAN passed a check against 45 measured lines in semiconductors, with none in an oxide. It found no mode for one. Its harmonic values of the rest were 2.0% off on average and 9% at worst, and its changes between defects in one host were 8% off, with the right sign in 269 of the 270 that were over 3%. HSE06 was about 2% off, and PBEsol and RPBE 3 to 4% too low. Over both H and heavier atoms, 45 isotope shifts were 4.6% off. Most of the measured lines were read in abstracts, reviews and tables, and no mode in a gap of the host's bands was among them.", "known_error": "In four defects in silicon, a 2×2×2 k-mesh changed the local modes in this cell by at most 1.3%. But it changed the two of H beside Pt by 6% and 25%, and H beside Ag didn't converge on it, so a defect with a deep level and a soft bond can be much further off. Harder PAW files at 950 eV changed 115 defects' modes by 0.5% on average and 7% at most. Moving every atom changed three defects' by at most 0.2%. A mode near a band's edge can count as local in one cell and not in another, and one can be missed if it's weakly localised, above all in a gap, or if it lies mostly on a displaced neighbour. Under 1,000 cm⁻¹ HSE06's values, which come from its forces, are now and then rough. ", "definitions": "A local mode here lies outside the perfect crystal's phonon bands (over 1% above their top, or in a gap and 2.5% clear of them), and has at least 30% of its kinetic energy on the light atoms and their neighbours. The defect's other atoms may have modes of their own, which are given apart, and only where they were calculated and lie over 2% above the bands. The point group is that of the atoms within about 3 Å of the defect, to 0.05 Å. Modes that it makes degenerate are given as one, at their mean, since the cell's shape and its k-points can split them, and can lower the point group too. Wavenumbers are harmonic unless they're called anharmonic, and are for each element's commonest isotope. Whether a mode shows in infrared absorption or Raman scattering isn't calculated. A light atom's force constants and own wavenumbers are with every other atom held, along its three principal axes, and aren't lines of a spectrum. Its quartiles are those of the wavenumbers among which its kinetic energy along that axis is shared once all atoms move. Inside the host's bands these are rough, since they rest mostly on the perfect crystal's force constants, and are no sharp lines. A small v is a vacancy.", "structure_in_r²SCAN": {"shape": "One Au lies on a 4-fold site of Si, with 4 Si at 2.37 to 2.44 Å and 1 O at 2.83 Å. One O lies between the sites, with 2 Si at 1.62 to 1.64 Å. Those two atoms are 2.83 Å apart. Of the host's other atoms, these have drawn apart: Si–Si from 2.36 to 3.21 Å.", "point_group": "Cs", "atoms_Å": {"O#1": "0.000 0.000 0.000", "Si#2": "1.211 -0.769 0.758", "Si#3": "-0.755 1.020 -1.032", "Au#4": "-0.512 -1.978 1.956"}, "largest_force_left_eV/Å": 0.008}, "electrons_in_r²SCAN": {"net_spin_μB": 0, "least_gap_within_one_spin_at_the_k_point_eV": 0.45, "energies_of_other_net_spins_above_it_unrelaxed_with_64_sites_and_one_k_point_eV": {"2 μB": 0.52}}, "top_of_the_host's_phonon_bands_in_r²SCAN": "519 cm⁻¹, from the force constants of a perfect cell of 216 sites.", "local_modes": [{"r²SCAN_wavenumber_cm⁻¹": 1073, "degeneracy": 1, "lies": "107% above the host's phonon bands", "motion": "O#1 moves to and fro between Si#2 and Si#3, lengthening one distance as it shortens the other: an asymmetric stretch.", "shares_of_its_kinetic_energy": {"O#1": 0.8, "Si#2": 0.11, "Si#3": 0.09}, "moves_for_a_longest_of_1": {"O#1": "-0.62 0.55 -0.55", "Si#2": "0.22 -0.13 0.12", "Si#3": "0.11 -0.16 0.16"}, "changes_of_bonds_with_those_moves": {"O#1–Si#2": 1.27, "O#1–Si#3": -1.23}, "direction_of_O#1's_move": "3° from a ⟨111⟩ direction", "isotopes_in_r²SCAN": [{"change": "¹⁸O in place of ¹⁶O at O#1", "wavenumber_cm⁻¹": 1024, "shift_cm⁻¹": -48.8}], "by_method_with_64_sites_and_one_k_point_cm⁻¹": {"r²SCAN": 1073, "HSE06": 1076, "PBEsol": 1038, "RPBE": 1030}, "methods'_range_as_%_of_their_mean": 4.4}, {"r²SCAN_wavenumber_cm⁻¹": 605, "degeneracy": 1, "lies": "16% above the host's phonon bands", "motion": "It's mostly a motion of other atoms, with under a tenth of its kinetic energy on O#1.", "shares_of_its_kinetic_energy": {"Si#3": 0.49, "Si#2": 0.43, "O#1": 0.05}, "moves_for_a_longest_of_1": {"O#1": "-0.31 -0.19 0.21", "Si#2": "0.74 -0.41 0.40", "Si#3": "-0.46 0.62 -0.63"}, "changes_of_bonds_with_those_moves": {"O#1–Si#2": 0.97, "O#1–Si#3": 1.11}, "isotopes_in_r²SCAN": [{"change": "¹⁸O in place of ¹⁶O at O#1", "wavenumber_cm⁻¹": 603, "shift_cm⁻¹": -1.6}], "by_method_with_64_sites_and_one_k_point_cm⁻¹": {"r²SCAN": 602, "HSE06": 608, "PBEsol": 576, "RPBE": 575}, "methods'_range_as_%_of_their_mean": 5.6}], "light_atoms_in_r²SCAN": [{"atom": "O#1", "neighbours_Å": {"Si#2": 1.623, "Si#3": 1.636}, "angle_between_them_°": 159, "principal_axes": [{"axis": "-0.62 0.55 -0.55", "force_constant_eV/Å²": 54.8, "own_wavenumber_cm⁻¹": 965, "quartiles_cm⁻¹": [1070, 1070, 1070]}, {"axis": "0.78 0.43 -0.45", "force_constant_eV/Å²": 3.14, "own_wavenumber_cm⁻¹": 231, "quartiles_cm⁻¹": [130, 180, 230]}, {"axis": "0.01 0.71 0.70", "force_constant_eV/Å²": 1.45, "own_wavenumber_cm⁻¹": 157, "quartiles_cm⁻¹": [70, 70, 210]}]}], "bonds_by_method_with_64_sites_and_one_k_point_Å": {"mean from O#1 to Si#2 and Si#3": {"r²SCAN": 1.631, "HSE06": 1.63, "PBEsol": 1.643, "RPBE": 1.648}}, "host_crystal": {"primitive_cell_Å": ["0.0000 2.7221 -2.7221", "-2.7221 -2.7221 0.0000", "0.0000 2.7221 2.7221"], "supercell_matrices": {"216 sites": [[-3, -6, -3], [-3, 0, 3], [-3, 0, -3]], "64 sites": [[-2, -4, -2], [-2, 0, 2], [-2, 0, -2]]}}, "run_times": ["r²SCAN relaxation, force constants and local modes, in VASP, in the main cell (217 atoms): 5,556 s on 32 vCPUs (AMD EPYC).", "r²SCAN relaxation and displacements, in VASP, in the small cell (65 atoms): 370 s on 16 vCPUs (AMD EPYC).", "HSE06 relaxation and displacements, in VASP, in the small cell (65 atoms): 887 s on 16 vCPUs (AMD EPYC).", "PBEsol relaxation and displacements, in VASP, in the small cell (65 atoms): 121 s on 16 vCPUs (Intel Xeon).", "RPBE relaxation and displacements, in VASP, in the small cell (65 atoms): 131 s on 16 vCPUs (AMD EPYC).", "r²SCAN single point at another spin, in VASP, in the small cell (65 atoms): 82 s on 16 vCPUs (Intel Xeon)."]}